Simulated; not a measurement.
{"subject": "Diffusion of Li along the coincidence interface of Rh(111) with Al-terminated α-Al2O3(0001)", "series": ["Solutes and the host's own atoms diffusing along the coincidence interface of Rh(111) with Al-terminated α-Al2O3(0001), in which the moving element changes", "Diffusion of Li along interfaces of Rh (fcc), in which the liner or cap changes"], "method": "Plane-wave PAW r²SCAN, at a cutoff of 540 eV, with no spin–orbit coupling, zero-point energy, tunnelling or entropy. The periodic cell has 164 sites and one defect, 9.3 Å from its images. Its size is fixed, as are the atoms at its second interface, 15.2 Å away through the Rh and 9.7 Å on the other side. The perfect crystal's cell has 108 sites, and meshes that are about as dense. A learned potential proposed the defect's forms and the hops between them, some of several atoms at once, from 4.5 Å into the Rh, where heights are negative, to 1.0 Å beyond the interface. The guest wasn't tried on the sites of the Al2O3 or inside that, where it may lie lower. An optimiser of ours then relaxed on r²SCAN's forces the forms that might be lowest, and the forms and saddles of the lowest routes, aiming at 0.03 eV/Å, on 6 k-points and with a Gaussian smearing of 0.25 eV. Those runs had no spin. It passed by those of the host's hops that the potential, corrected by the case's DFT results, put about 0.3 eV or more under their route's top. Hops in which atoms pass from site to site in a ring round the cell were left out. Each relaxed hop was traced from end to end, in steps that move no atom by more than about 1 Å, so a short one may have no points but its ends and its top. No frequencies were calculated. Each energy is a single point on 33 k-points, with a search for lower electronic states, extrapolated from a smearing of 0.15 eV. There the program solves a few k-points and interpolates to the rest, and the search's trials take a coarser mesh. The other methods are such single points on r²SCAN's deciding structures, on 33 k-points, scaled to their own volume of Rh: PBEsol (510 eV, lengths × 0.9943) and RPBE (510 eV, lengths × 1.0142). Lengths, charges and moments are r²SCAN's. A route is a chain of hops that carries Li on without end, at least partly along the named direction, and its migration barrier is its highest point over that defect's lowest form. A guest and its vacancy or extra atom travel together, within about half the cell's width, so routes on which they part are left out. Each activation energy counts from the lowest state in its own cell, so where the interface binds the mover it can have a higher one than the crystal and still carry more. An activation energy adds the cost of forming that defect from the lowest state of Li in the same cell, with the host's atoms taken from or given to the perfect crystal.", "known_errors": "In random cases without a gap, a second search, twice as hard and on another potential, changed the easiest direction's value by 0.03 eV on average (2% of the mean value), and by over 0.1 eV in 4 of 32, and the other direction's by 0.02 eV on average (1% of the mean value), and by over 0.1 eV in 3 of 32. In tests, mostly of metals' grain boundaries, a new search in a cell of about twice the area changed the easiest direction's value by 0.15 eV on average (8% of the mean value), and by over 0.1 eV in 7 of 12, and the other direction's by 0.13 eV on average (6% of the mean value), and by over 0.1 eV in 3 of 11. One ordered boundary or interface at 0 K isn't a real one, which is more disordered and has many routes.", "lab_check": "This sort missed its lab check, of activation energies along wires' interfaces. Differences between liners or caps were off by 0.39 eV, or 128% of their measured size. Real liners and caps are often amorphous, and ours are crystals.", "clean_interface": {"method": "r²SCAN", "surface_cells_of_wire_and_partner": [3, 1], "angle_between_their_shortest_lattice_vectors_deg": 30.0, "wire_strain_percent": 0, "partner_principal_strains_percent": [-2.2, -2.2], "wire_thickness_A": 15.2, "partner_thickness_A": 9.7, "wire_atoms_in_a_full_layer": 12, "wire_atoms_added_at_the_interface": 0, "wires_outer_layers": [{"atoms": 12, "spacing_from_the_partners_first_layer_A": 1.94}], "pairs_across_the_interface": {"Rh-Al": {"shortest_A": 2.54, "within_3.16_A": {"pairs_per_nm2": 16.0, "mean_A": 2.54}}, "Rh-O": {"shortest_A": 2.33, "within_2.5_A": {"pairs_per_nm2": 16.0, "mean_A": 2.33}}}, "work_of_separation_J_m2": 1.43, "work_of_parting_one_layer_within_the_wire_J_m2": 4.7, "found_by": "learned potentials' searches over translations and the number of the wire's atoms, with the lowest forms relaxed in r²SCAN. The orientation and termination were chosen, and the interface was kept sharp.", "works_between_the_materials": "They're of this form in a slab with the oxide's far face bare, since a second interface raises them."}, "in_the_perfect_crystal": [{"defect": "Li on a site", "searched": {"PET-MAD": {"starts": 5, "forms": 1}, "r²SCAN": {"forms": 1}}, "forms": [{"form": "A", "Li": {"neighbours_A": {"Rh": [2.67, 2.67, 2.67, 2.67, 2.67, 2.67, 2.67, 2.67, 2.67, 2.68, 2.68, 2.68]}, "next_atom_beyond_those_A": 3.78, "Voronoi_volume_A3": 13.5, "from_the_nearest_Rh_site_A": 0.0, "Bader_charge_e": 0.85}, "over_the_lowest_form_eV": {"r²SCAN": 0.0}}], "lowest_form_over_the_lowest_state_of_Li_here_eV": {"r²SCAN": 0.0, "PBEsol": 0.0, "RPBE": 0.0}}, {"defect": "Li in place of Rh, with one Rh vacancy", "searched": {"PET-MAD": {"starts": 20, "forms": 5, "paths": 13}, "r²SCAN": {"forms": 4, "paths": 2, "further_tops_looked_at": 1}}, "forms": [{"form": "A", "Li": {"neighbours_A": {"Rh": [2.67, 2.68, 2.68, 2.68, 2.68, 2.68, 2.68, 2.68, 2.68, 2.68, 2.68, 2.68]}, "next_atom_beyond_those_A": 3.78, "Voronoi_volume_A3": 13.6, "from_the_nearest_Rh_site_A": 0.0, "Bader_charge_e": 0.85}, "emptiest_Rh_site_before_it_was_emptied": {"neighbours_A": {"Rh": [2.69, 2.69, 2.69, 2.69, 2.69, 2.69, 2.69, 2.69, 2.69, 2.69, 2.69, 2.69]}, "next_atom_beyond_those_A": 3.8, "Voronoi_volume_A3": 13.7}, "nearest_atom_to_that_site_now_A": 2.64, "Li_to_that_A": 7.11, "over_the_lowest_form_eV": {"r²SCAN": 0.0}}, {"form": "B", "Li": {"neighbours_A": {"Rh": [2.66, 2.66, 2.66, 2.66, 2.68, 2.68, 2.69, 2.69, 2.69, 2.69, 2.69, 2.73]}, "next_atom_beyond_those_A": 3.76, "Voronoi_volume_A3": 13.6, "from_the_nearest_Rh_site_A": 0.04, "Bader_charge_e": 0.85}, "emptiest_Rh_site_before_it_was_emptied": {"neighbours_A": {"Rh": [2.69, 2.69, 2.69, 2.69, 2.69, 2.69, 2.69, 2.69, 2.69, 2.69, 2.69, 2.69]}, "next_atom_beyond_those_A": 3.8, "Voronoi_volume_A3": 13.7}, "nearest_atom_to_that_site_now_A": 2.64, "Li_to_that_A": 5.34, "over_the_lowest_form_eV": {"r²SCAN": 0.0}}, {"form": "C", "Li": {"neighbours_A": {"Rh": [2.66, 2.66, 2.67, 2.68, 2.68, 2.68, 2.68, 2.68, 2.68, 2.68, 2.7, 2.7]}, "next_atom_beyond_those_A": 3.78, "Voronoi_volume_A3": 13.6, "from_the_nearest_Rh_site_A": 0.0, "Bader_charge_e": 0.85}, "emptiest_Rh_site_before_it_was_emptied": {"neighbours_A": {"Rh": [2.69, 2.69, 2.69, 2.69, 2.69, 2.69, 2.69, 2.69, 2.69, 2.69, 2.69, 2.69]}, "next_atom_beyond_those_A": 3.8, "Voronoi_volume_A3": 13.7}, "nearest_atom_to_that_site_now_A": 2.64, "Li_to_that_A": 4.65, "over_the_lowest_form_eV": {"r²SCAN": 0.03}}, {"form": "D", "Li": {"neighbours_A": {"Rh": [2.64, 2.64, 2.64, 2.64, 2.66, 2.66, 2.72, 2.72, 2.72, 2.72, 2.76]}, "next_atom_beyond_those_A": 3.68, "Voronoi_volume_A3": 14.8, "from_the_nearest_Rh_site_A": 0.09, "Bader_charge_e": 0.85}, "emptiest_Rh_site_before_it_was_emptied": {"neighbours_A": {"Rh": [2.69, 2.69, 2.69, 2.69, 2.69, 2.69, 2.69, 2.69, 2.69, 2.69, 2.69, 2.69]}, "next_atom_beyond_those_A": 3.8, "Voronoi_volume_A3": 13.7}, "nearest_atom_to_that_site_now_A": 2.59, "Li_to_that_A": 2.59, "over_the_lowest_form_eV": {"r²SCAN": 0.1}}], "lowest_form_over_the_lowest_state_of_Li_here_eV": {"r²SCAN": 1.79, "PBEsol": 2.03, "RPBE": 1.68}, "main_hops": [{"hop": 1, "between_forms": ["D", "D"], "atoms_that_move_A": [["Li", 2.5]], "Li_at_the_top": {"neighbours_A": {"Rh": [2.4, 2.4, 2.41, 2.41]}, "next_atom_beyond_those_A": 2.93, "Voronoi_volume_A3": 16.8, "Bader_charge_e": 0.85}, "top_over_its_two_ends_eV": {"r²SCAN": [0.45, 0.45]}, "top_over_the_lowest_form_eV": {"r²SCAN": 0.55}}, {"hop": 2, "between_forms": ["D", "D"], "atoms_that_move_A": [["Rh", 2.66]], "Rh_at_the_top": {"neighbours_A": {"Li": [2.35], "Rh": [2.42, 2.49, 2.58, 2.74, 2.75]}, "next_atom_beyond_those_A": 3.11, "Voronoi_volume_A3": 17.1, "Bader_charge_e": -0.04}, "top_over_its_two_ends_eV": {"r²SCAN": [1.57, 1.57]}, "top_over_the_lowest_form_eV": {"r²SCAN": 1.68}}], "lowest_route_in_any_direction": {"hops_in_a_repeat": 4, "repeat_A": 2.69, "highest_hop": 2, "migration_barrier_eV": {"r²SCAN": 1.68, "PBEsol": 1.75, "RPBE": 1.55}}}, {"defect": "Li as an interstitial, or on a site beside an interstitial Rh atom", "searched": {"PET-MAD": {"starts": 41, "forms": 3, "paths": 27}, "r²SCAN": {"forms": 1, "paths": 1}}, "forms": [{"form": "A", "Li": {"neighbours_A": {"Rh": [2.11, 2.11, 2.11, 2.11, 2.11, 2.11]}, "next_atom_beyond_those_A": 3.28, "Voronoi_volume_A3": 9.4, "from_the_nearest_Rh_site_A": 1.9, "Bader_charge_e": 0.77}, "over_the_lowest_form_eV": {"r²SCAN": 0.0}}], "lowest_form_over_the_lowest_state_of_Li_here_eV": {"r²SCAN": 3.1, "PBEsol": 3.23, "RPBE": 3.03}, "main_hops": [{"hop": 1, "between_forms": ["A", "A"], "atoms_that_move_A": [["Li", 2.69]], "Li_at_the_top": {"neighbours_A": {"Rh": [1.86, 1.86]}, "next_atom_beyond_those_A": 2.37, "Voronoi_volume_A3": 10.0, "Bader_charge_e": 0.78}, "top_over_its_two_ends_eV": {"r²SCAN": [1.66, 1.66]}, "top_over_the_lowest_form_eV": {"r²SCAN": 1.66}}], "lowest_route_in_any_direction": {"hops_in_a_repeat": 1, "repeat_A": 2.69, "highest_hop": 1, "migration_barrier_eV": {"r²SCAN": 1.66, "PBEsol": 1.69, "RPBE": 1.52}}}], "at_the_interface": [{"defect": "Li on a site", "searched": {"PET-MAD": {"starts": 20, "forms": 4}, "r²SCAN": {"forms": 3}}, "forms": [{"form": "A", "Li": {"height_A": -0.66, "neighbours_A": {"O": [2.01]}, "next_atom_beyond_those_A": 2.46, "Voronoi_volume_A3": 13.5, "from_the_nearest_Rh_site_A": 0.34, "Bader_charge_e": 0.86, "moment_muB": -0.0}, "over_the_lowest_form_eV": {"r²SCAN": 0.0}}]}, {"defect": "Li in place of Rh, with one Rh vacancy", "searched": {"PET-MAD": {"starts": 82, "forms": 66, "paths": 218}, "r²SCAN": {"forms": 14, "paths": 7, "further_tops_looked_at": 1}}, "forms": [{"form": "A", "Li": {"height_A": -0.44, "neighbours_A": {"O": [1.85]}, "next_atom_beyond_those_A": 2.62, "Voronoi_volume_A3": 15.5, "from_the_nearest_Rh_site_A": 0.59, "Bader_charge_e": 0.88, "moment_muB": 0.0}, "emptiest_Rh_site_before_it_was_emptied": {"height_A": -0.97, "neighbours_A": {"O": [2.33], "Al": [2.54], "Rh": [2.61, 2.61, 2.62, 2.62, 2.66, 2.67, 2.71, 2.84, 2.84]}, "next_atom_beyond_those_A": 3.47, "Voronoi_volume_A3": 13.5}, "nearest_atom_to_that_site_now_A": 2.31, "Li_to_that_A": 2.42, "host_atoms_well_off_their_sites": 1, "over_the_lowest_form_eV": {"r²SCAN": 0.0}}, {"form": "B", "Li": {"height_A": -0.48, "neighbours_A": {"O": [1.86]}, "next_atom_beyond_those_A": 2.64, "Voronoi_volume_A3": 15.2, "from_the_nearest_Rh_site_A": 0.49, "Bader_charge_e": 0.87, "moment_muB": 0.0}, "emptiest_Rh_site_before_it_was_emptied": {"height_A": -0.97, "neighbours_A": {"O": [2.33], "Al": [2.54], "Rh": [2.61, 2.61, 2.62, 2.62, 2.66, 2.67, 2.71, 2.84, 2.84]}, "next_atom_beyond_those_A": 3.47, "Voronoi_volume_A3": 13.5}, "nearest_atom_to_that_site_now_A": 2.33, "Li_to_that_A": 2.65, "host_atoms_well_off_their_sites": 1, "over_the_lowest_form_eV": {"r²SCAN": 0.04}}, {"form": "C", "Li": {"height_A": -0.46, "neighbours_A": {"O": [1.85]}, "next_atom_beyond_those_A": 2.64, "Voronoi_volume_A3": 15.4, "from_the_nearest_Rh_site_A": 0.53, "Bader_charge_e": 0.87, "moment_muB": 0.0}, "emptiest_Rh_site_before_it_was_emptied": {"height_A": -0.97, "neighbours_A": {"O": [2.33], "Al": [2.54], "Rh": [2.61, 2.61, 2.62, 2.62, 2.66, 2.67, 2.71, 2.84, 2.84]}, "next_atom_beyond_those_A": 3.47, "Voronoi_volume_A3": 13.5}, "nearest_atom_to_that_site_now_A": 2.38, "Li_to_that_A": 2.73, "host_atoms_well_off_their_sites": 1, "over_the_lowest_form_eV": {"r²SCAN": 0.64}}, {"form": "D", "Li": {"height_A": -0.46, "neighbours_A": {"O": [1.85]}, "next_atom_beyond_those_A": 2.66, "Voronoi_volume_A3": 15.3, "from_the_nearest_Rh_site_A": 0.52, "Bader_charge_e": 0.87, "moment_muB": 0.0}, "emptiest_Rh_site_before_it_was_emptied": {"height_A": -0.97, "neighbours_A": {"O": [2.33], "Al": [2.54], "Rh": [2.61, 2.61, 2.62, 2.62, 2.66, 2.67, 2.71, 2.84, 2.84]}, "next_atom_beyond_those_A": 3.47, "Voronoi_volume_A3": 13.5}, "nearest_atom_to_that_site_now_A": 2.38, "Li_to_that_A": 2.77, "host_atoms_well_off_their_sites": 1, "over_the_lowest_form_eV": {"r²SCAN": 0.64}}], "main_hops": [{"hop": 1, "between_forms": ["C", "D"], "atoms_that_move_A": [["Li", 2.57]], "Li_at_the_top": {"height_A": -0.16, "neighbours_A": {"O": [1.91, 2.26, 2.58], "Rh": [2.46, 2.66], "Al": [2.49]}, "next_atom_beyond_those_A": 2.95, "Voronoi_volume_A3": 16.0, "Bader_charge_e": 0.89, "moment_muB": 0.0}, "top_over_its_two_ends_eV": {"r²SCAN": [0.23, 0.23]}, "top_over_the_lowest_form_eV": {"r²SCAN": 0.87}}, {"hop": 2, "between_forms": ["one that isn't listed", "B"], "atoms_that_move_A": [["Rh", 2.58]], "Rh_at_the_top": {"height_A": -0.99, "neighbours_A": {"Rh": [2.37, 2.55, 2.92], "Li": [2.49], "Al": [2.72], "O": [2.74, 2.75]}, "next_atom_beyond_those_A": 3.04, "Voronoi_volume_A3": 16.9, "Bader_charge_e": -0.04, "moment_muB": 0.81}, "top_over_the_lowest_form_eV": {"r²SCAN": 1.49}}, {"hop": 3, "between_forms": ["one that isn't listed", "D"], "atoms_that_move_A": [["Rh", 2.6]], "Rh_at_the_top": {"height_A": -0.99, "neighbours_A": {"Li": [2.42], "Rh": [2.51, 2.57, 2.66, 2.72, 3.02], "O": [2.63, 2.79]}, "next_atom_beyond_those_A": 3.15, "Voronoi_volume_A3": 16.6, "Bader_charge_e": 0.08, "moment_muB": 0.79}, "top_over_the_lowest_form_eV": {"r²SCAN": 1.53}}, {"hop": 4, "between_forms": ["A", "C"], "atoms_that_move_A": [["Rh", 2.6]], "Rh_at_the_top": {"height_A": -1.0, "neighbours_A": {"Li": [2.39], "Rh": [2.5, 2.58, 2.68, 2.7], "O": [2.66, 2.82]}, "next_atom_beyond_those_A": 3.05, "Voronoi_volume_A3": 16.6, "Bader_charge_e": 0.07, "moment_muB": 0.77}, "top_over_its_two_ends_eV": {"r²SCAN": [1.61, 0.97]}, "top_over_the_lowest_form_eV": {"r²SCAN": 1.61}}], "lowest_route_along_[-101]": {"hops_in_a_repeat": 14, "repeat_A": {"[-101]": 4.03, "[1-21]": 2.33}, "highest_hop": 4, "migration_barrier_eV": {"r²SCAN": 1.61, "PBEsol": 1.71, "RPBE": 1.5}}, "lowest_route_along_[1-21]": {"hops_in_a_repeat": 14, "repeat_A": {"[-101]": 4.03, "[1-21]": 2.33}, "highest_hop": 4, "migration_barrier_eV": {"r²SCAN": 1.61, "PBEsol": 1.71, "RPBE": 1.5}}}, {"defect": "Li as an interstitial, or on a site beside an interstitial Rh atom", "searched": {"PET-MAD": {"starts": 109, "forms": 24, "paths": 102}, "r²SCAN": {"forms": 4, "paths": 1, "further_tops_looked_at": 3}}, "forms": [{"form": "A", "Li": {"height_A": 0.56, "neighbours_A": {"O": [1.76, 1.76, 1.76]}, "next_atom_beyond_those_A": 2.29, "Voronoi_volume_A3": 8.6, "from_the_nearest_Rh_site_A": 2.15, "moment_muB": 0.0}, "host_atoms_well_off_their_sites": 1, "over_the_lowest_form_eV": {"r²SCAN": 0.0}}, {"form": "B", "Li": {"height_A": 0.56, "neighbours_A": {"O": [1.74, 1.75, 1.78]}, "next_atom_beyond_those_A": 2.26, "Voronoi_volume_A3": 8.5, "from_the_nearest_Rh_site_A": 2.11, "moment_muB": 0.0}, "host_atoms_well_off_their_sites": 1, "over_the_lowest_form_eV": {"r²SCAN": 0.1}}, {"form": "C", "Li": {"height_A": 0.47, "neighbours_A": {"O": [1.82, 1.82, 1.82], "Al": [2.12], "Rh": [2.31, 2.31, 2.31]}, "next_atom_beyond_those_A": 2.7, "Voronoi_volume_A3": 8.7, "from_the_nearest_Rh_site_A": 2.08, "moment_muB": 0.0}, "host_atoms_well_off_their_sites": 1, "over_the_lowest_form_eV": {"r²SCAN": 0.64}}], "main_hops": [{"hop": 1, "between_forms": ["B", "C"], "atoms_that_move_A": [["Li", 2.69]], "Li_at_the_top": {"height_A": 0.48, "neighbours_A": {"O": [1.67, 1.82]}, "next_atom_beyond_those_A": 2.18, "Voronoi_volume_A3": 9.0, "moment_muB": 0.0}, "top_over_its_two_ends_eV": {"r²SCAN": [1.06, 0.52]}, "top_over_the_lowest_form_eV": {"r²SCAN": 1.16}}], "lowest_route_along_[-101]": {"hops_in_a_repeat": 4, "repeat_A": {"[-101]": 4.03, "[1-21]": 2.33}, "highest_hop": 1, "migration_barrier_eV": {"r²SCAN": 1.16, "PBEsol": 1.15, "RPBE": 1.08}}, "lowest_route_along_[1-21]": {"hops_in_a_repeat": 4, "repeat_A": {"[-101]": 4.03, "[1-21]": 2.33}, "highest_hop": 1, "migration_barrier_eV": {"r²SCAN": 1.16, "PBEsol": 1.15, "RPBE": 1.08}}}], "no_result": "These searches give no activation energy along the interface, since its energies there include the clean cell's own gain.", "run_times": ["search for forms and paths on the learned potential PET-MAD, 18 runs (107 to 165 atoms): 2 to 554 s each on 8 vCPUs (AMD EPYC, Intel Xeon).", "search for forms and paths on the learned potential PET-MAD, 2 runs (163 to 165 atoms): 1,278 to 1,488 s each on 16 vCPUs (Intel Xeon).", "force constants on the learned potential PET-MAD, from which DFT's optimiser starts, 12 runs (163 to 165 atoms): 42 to 252 s each on 8 vCPUs (AMD EPYC, Intel Xeon).", "r²SCAN relaxations of forms, paths and saddles in the DFT code, 14 runs (163 to 165 atoms): 13 to 115 s each on one H100.", "r²SCAN single point, with a search for lower electronic states, in the DFT code, 22 runs (107 to 165 atoms): 39 to 118 s each on one H100.", "PBEsol stresses of the perfect crystal, for its lattice, in the DFT code (1 atoms): 6 s on 16 vCPUs (AMD EPYC).", "PBEsol single point, with a search for lower electronic states, in the DFT code, 13 runs (107 to 165 atoms): 22 to 56 s each on one H100.", "RPBE stresses of the perfect crystal, for its lattice, in the DFT code (1 atoms): 5 s on 16 vCPUs (AMD EPYC).", "RPBE single point, with a search for lower electronic states, in the DFT code, 13 runs (107 to 165 atoms): 24 to 38 s each on one H100.", "r²SCAN single point, with a search for lower electronic states, in the DFT code, 2 runs (108 to 164 atoms): 37 to 96 s each on one H200.", "PBEsol single point, with a search for lower electronic states, in the DFT code (164 atoms): 34 s on one H200.", "RPBE single point, with a search for lower electronic states, in the DFT code (164 atoms): 40 s on one H200.", "r²SCAN relaxations of forms, paths and saddles in the DFT code, 8 runs (107 to 109 atoms): 315 to 1,027 s each on 8 vCPUs (AMD EPYC 9755)."]}